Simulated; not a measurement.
{"material": "Fm-3m SrF₂(111) on Fm-3m HfO₂(111)", "family": "junctions of semiconductors and insulators", "design": {"substrate": "HfO2 Fm-3m", "film": "SrF2", "fit": 1}, "method": "One abrupt interface between two stoichiometric slabs in vacuum, at 0 K, with the film strained to the substrate. Indices are on the axes of each space group's standard setting. Each crystal was relaxed beforehand in r²SCAN+rVV10 in VASP. The learned potential PET-MAD ranked its faces and endings, and with D3 chose the arrangement, and but for magnetic metals and some other magnets set the film's thinning and inner displacements and each slab's far face, which DFT holds as they are. r²SCAN+rVV10 in our DFT code (PAW, 480 eV, dipole correction) relaxed up to 6 Å on each side of the interface, and the same atoms of each slab alone, for up to three pairs of endings. The values are those of the pair with the highest work of separation less the cost of its two cuts, which is the potential's less what the bare slabs gain in DFT. Band edges are those of the unstrained bulk crystals in HSE06, plus any spin–orbit shift from r²SCAN in VASP, lined up by the atoms' potentials in each slab's middle, and followed to the interface along any field there.", "check_against_measurements": {"summary": "The valence offsets were compared with published measurements on 103 pairs, whatever face was measured, and the conduction offsets on 40, many of them derived from measured gaps. They were 0.91 and 0.93 eV off (root mean square). Half of the valence offsets were within 0.38 eV, but 19 missed by over 1 eV, and the worst by 3.9 eV. Sorted afterwards, those with a face that is said to be made neutral by a partly filled plane, or with a warning of a field, did no better than predicting no change, and those with a gap of over 6 eV were about 1.2 eV off. The work and the dipole are unchecked. About a fifth of the library was added after this comparison: most of its magnets, ordered alloys and semimetals, every crystal of over 24 atoms, and those with Pr, Nd or a noble gas.", "properties": {"valence offset": {"bar": "missed, with a mean error in a change of 0.92 eV, against a bar of 0.35 and 1.76 for predicting no change", "least_change_taken_as_resolved": "0.95 eV"}, "conduction offset": {"bar": "missed, with a mean error in a change of 0.70 eV, against a bar of 0.35 and 1.42 for predicting no change", "least_change_taken_as_resolved": "0.95 eV"}}}, "known_limit": "Our DFT code often warns that a k-mesh, which is shifted off Γ, lacks the crystal's symmetry. For 107 bulk crystals with that warning, the HSE06 gaps were within 0.1 eV of VASP's. Its effect on the slabs is untested.", "warnings": ["Nothing tests how far the two crystals would react in time, or whether this interface could be grown. Other faces, endings or oxygen contents can give very different values."], "caution": "Some of these results are doubtful; see the notes after them.", "substrate": {"formula": "HfO2", "space_group": "Fm-3m", "lattice_lengths_A": [5.038, 5.038, 5.038], "face": "(111)", "cells_in_the_ending": 1, "outer_planes_before_relaxing": "O, Hf at 0.7 Å, O at 1.5 Å, O at 2.9 Å", "on_the_relaxed_bare_face": "each element's outermost atom lies at a depth of 0.0 Å for O and 0.8 Å for Hf", "hse06_gap_eV": 5.43, "r2scan_rvv10_gap_without_spin_orbit_coupling_eV": 4.29, "spin_orbit_coupling_included": true, "bare_ionisation_energy_eV": 7.86, "bare_electron_affinity_eV": 2.43}, "film": {"formula": "SrF2", "space_group": "Fm-3m", "lattice_lengths_A": [5.774, 5.774, 5.774], "face": "(111)", "cells_in_the_ending": 1, "outer_planes_before_relaxing": "F, Sr at 0.8 Å, F at 1.7 Å", "on_the_relaxed_bare_face": "each element's outermost atom lies at a depth of 0.0 Å for F and 0.8 Å for Sr", "note": "The lattice lengths are the unstrained crystal's, and the bare levels the strained film's.", "hse06_gap_eV": 9.07, "r2scan_rvv10_gap_without_spin_orbit_coupling_eV": 7.5, "spin_orbit_coupling_included": true, "bare_ionisation_energy_eV": 9.42, "bare_electron_affinity_eV": 0.35}, "fit": "3 cells of SrF₂(111) on 4 of HfO₂(111), with [11-2] along [10-1], in 44.0 Å² and 138 atoms; the film is strained by +0.8% and +0.8% in the plane and −0.6% along its normal", "values": {"valence_offset_eV": -2.59, "conduction_offset_eV": 1.05, "work_of_separation_J_per_m2": 0.8, "shortest_distance_across_A": 2.07, "interface_dipole_eV": -1.03, "alignment": "straddling (type I), with the lower conduction edge in HfO₂ and the higher valence edge in HfO₂"}, "standard_errors": {}, "definitions": {"valence_offset_eV": "The film's valence edge less the substrate's.", "conduction_offset_eV": "The film's conduction edge less the substrate's.", "work_of_separation_J_per_m2": "The energy to part the interface into two relaxed slabs, with the film still strained.", "shortest_distance_across_A": "The shortest distance between an atom of the substrate and one of the film.", "interface_dipole_eV": "How far joining raises the film's levels against the substrate's, from where a common vacuum level puts them."}, "search": ["the learned potential PET-MAD, with D3's dispersion, relaxed 32 placings, and has a work of separation of 0.79 J/m² for this one", "HfO₂ ends, before relaxing and in one cell of its face, in O, Hf at 0.7 Å, O at 1.5 Å, O at 2.9 Å", "SrF₂ ends, before relaxing and in one cell of its face, in F, Sr at 0.8 Å, F at 1.7 Å"], "other_endings": [], "bonding": "shortest distance across 2.07 Å (F–Hf, the film's atom first); contacts within 1.17 times their covalent radii and 0.7 Å of both atoms' shortest: F–Hf 4.5 per nm² at 2.07–2.14 Å, Sr–O 6.8 per nm² at 2.46–2.73 Å", "structure": {"cell_A": [[7.125, 0.0, 0.0], [-3.562, 6.17, 0.0], [0.0, 0.0, 53.76]], "symbols": "O Hf O O Hf O O Hf O O Hf O O Hf O O Hf O O Hf O O Hf O O Hf O O Hf O O Hf O O Hf O O Hf O O Hf O O Hf O O Hf O O Hf O O Hf O O Hf O O Hf O O Hf O O Hf O O Hf O O Hf O O Hf O O Hf O O Hf O O Hf O F Sr F F Sr F F Sr F F Sr F F Sr F F Sr F F Sr F F Sr F F Sr F F Sr F F Sr F F Sr F F Sr F F Sr F F Sr F F Sr F F Sr F F Sr F", "substrate_atoms": 84, "positions_from_the_learned_potential_A": [[0.0, 2.06, 7.3], [3.56, 6.16, 8.1], [1.78, 1.03, 8.83], [3.56, 6.17, 10.23], [1.78, 1.03, 10.98], [-0.0, 2.06, 11.7], [1.78, 1.03, 13.17], [0.0, 2.06, 13.9], [-0.0, 0.0, 14.63], [0.0, 2.06, 16.08], [-0.0, 0.0, 16.81], [1.78, 1.03, 17.53], [-0.0, 0.0, 18.99], [1.78, 1.03, 19.72], [0.0, 2.06, 20.44], [1.94, 1.04, 21.99], [0.07, 2.05, 22.66], [7.07, 0.04, 22.92], [0.39, 1.75, 24.99], [-3.31, 6.14, 25.99], [2.2, 0.4, 26.7], [-1.78, 5.14, 7.3], [5.34, 3.08, 8.1], [0.0, 4.11, 8.83], [5.34, 3.08, 10.23], [-0.01, 4.11, 10.98], [-1.78, 5.14, 11.7], [-0.0, 4.11, 13.17], [-1.78, 5.14, 13.9], [-1.78, 3.09, 14.63], [-1.78, 5.14, 16.08], [-1.78, 3.09, 16.81], [-0.0, 4.11, 17.53], [-1.78, 3.09, 18.99], [-0.0, 4.11, 19.72], [-1.78, 5.14, 20.44], [-0.05, 4.13, 21.84], [-1.79, 5.15, 22.65], [-1.59, 2.97, 23.53], [-2.17, 5.11, 24.68], [-1.8, 3.14, 25.55], [-0.08, 4.19, 26.0], [3.56, 2.06, 7.3], [-0.0, 6.16, 8.1], [5.34, 1.03, 8.83], [0.0, 6.17, 10.23], [5.34, 1.03, 10.98], [3.56, 2.06, 11.7], [5.34, 1.03, 13.17], [3.56, 2.06, 13.9], [3.56, 0.0, 14.63], [3.56, 2.06, 16.08], [3.56, 0.0, 16.81], [5.34, 1.03, 17.53], [3.56, 0.0, 18.99], [5.34, 1.03, 19.72], [3.56, 2.06, 20.44], [5.22, 1.08, 21.87], [3.61, 2.04, 22.63], [0.1, 6.02, 23.53], [3.46, 2.07, 24.79], [3.81, 0.08, 25.57], [5.36, 1.21, 26.48], [1.78, 5.14, 7.3], [1.78, 3.08, 8.1], [3.56, 4.11, 8.83], [1.78, 3.08, 10.23], [3.56, 4.11, 10.98], [1.78, 5.14, 11.7], [3.56, 4.11, 13.17], [1.78, 5.14, 13.9], [1.78, 3.09, 14.63], [1.78, 5.14, 16.08], [1.78, 3.09, 16.81], [3.56, 4.11, 17.53], [1.78, 3.09, 18.99], [3.56, 4.11, 19.72], [1.78, 5.14, 20.44], [3.65, 3.98, 21.97], [1.8, 5.16, 22.59], [1.66, 3.24, 23.42], [2.11, 5.21, 25.05], [1.84, 3.21, 25.57], [3.74, 3.92, 26.63], [-0.96, 1.94, 46.46], [3.79, 1.94, 45.66], [1.42, 6.05, 44.84], [3.79, 1.94, 43.19], [1.41, 6.05, 42.36], [-0.96, 1.94, 41.54], [1.42, 6.05, 39.87], [-0.96, 1.94, 39.05], [3.79, 1.94, 38.23], [-0.96, 1.94, 36.55], [3.79, 1.94, 35.73], [1.42, 6.05, 34.92], [3.79, 1.94, 33.24], [1.4, 6.04, 32.4], [-1.03, 1.9, 31.57], [1.33, 5.8, 29.83], [-0.97, 1.91, 29.11], [3.86, 1.95, 29.04], [2.61, 3.99, 46.46], [0.23, 3.99, 45.66], [1.42, 1.94, 44.84], [0.23, 4.0, 43.19], [1.41, 1.94, 42.36], [2.6, 4.0, 41.54], [1.42, 1.94, 39.87], [2.6, 4.0, 39.05], [0.23, 4.0, 38.23], [2.6, 4.0, 36.55], [0.23, 4.0, 35.73], [1.42, 1.94, 34.92], [0.23, 4.0, 33.24], [1.42, 1.95, 32.47], [2.68, 4.0, 31.59], [1.27, 2.01, 30.06], [2.77, 3.97, 29.12], [1.31, 2.83, 27.57], [-0.96, 6.05, 46.46], [-3.33, 6.05, 45.66], [-2.14, 4.0, 44.84], [-3.33, 6.05, 43.19], [-2.15, 4.0, 42.36], [-0.96, 6.05, 41.54], [-2.15, 4.0, 39.87], [-0.96, 6.05, 39.05], [-3.33, 6.05, 38.23], [-0.96, 6.05, 36.55], [-3.33, 6.05, 35.73], [-2.14, 4.0, 34.92], [-3.33, 6.05, 33.24], [-2.13, 4.0, 32.43], [-0.97, 6.08, 31.63], [-1.9, 4.11, 29.82], [2.5, 0.1, 29.14], [-3.48, 6.13, 28.15]], "relaxed_positions_A": [[0.0, 2.06, 7.3], [3.56, 6.16, 8.1], [1.78, 1.03, 8.83], [3.56, 6.17, 10.23], [1.78, 1.03, 10.98], [-0.0, 2.06, 11.7], [1.78, 1.03, 13.17], [0.0, 2.06, 13.9], [0.0, 0.0, 14.63], [0.0, 2.06, 16.08], [0.0, 0.0, 16.81], [1.78, 1.03, 17.53], [0.0, 0.0, 18.99], [1.78, 1.03, 19.72], [0.0, 2.06, 20.44], [1.94, 1.04, 21.99], [0.07, 2.05, 22.65], [7.08, 0.04, 22.93], [0.36, 1.75, 25.0], [-3.31, 6.15, 26.0], [2.21, 0.39, 26.69], [-1.78, 5.14, 7.3], [5.34, 3.08, 8.1], [0.0, 4.11, 8.83], [5.34, 3.08, 10.23], [-0.01, 4.11, 10.98], [-1.78, 5.14, 11.7], [0.0, 4.11, 13.17], [-1.78, 5.14, 13.9], [-1.78, 3.09, 14.63], [-1.78, 5.14, 16.08], [-1.78, 3.09, 16.81], [0.0, 4.11, 17.53], [-1.78, 3.09, 18.99], [0.0, 4.11, 19.72], [-1.78, 5.14, 20.44], [-0.04, 4.13, 21.83], [-1.78, 5.14, 22.66], [-1.59, 2.97, 23.51], [-2.18, 5.09, 24.69], [-1.78, 3.14, 25.54], [-0.06, 4.19, 26.01], [3.56, 2.06, 7.3], [-0.0, 6.16, 8.1], [5.34, 1.03, 8.83], [0.0, 6.17, 10.23], [5.34, 1.03, 10.98], [3.56, 2.06, 11.7], [5.34, 1.03, 13.17], [3.56, 2.06, 13.9], [3.56, 0.0, 14.63], [3.56, 2.06, 16.08], [3.56, 0.0, 16.81], [5.34, 1.03, 17.53], [3.56, 0.0, 18.99], [5.34, 1.03, 19.72], [3.56, 2.06, 20.44], [5.22, 1.08, 21.88], [3.61, 2.04, 22.63], [0.1, 6.02, 23.53], [3.48, 2.07, 24.79], [3.82, 0.08, 25.56], [5.32, 1.23, 26.53], [1.78, 5.14, 7.3], [1.78, 3.08, 8.1], [3.56, 4.11, 8.83], [1.78, 3.08, 10.23], [3.56, 4.11, 10.98], [1.78, 5.14, 11.7], [3.56, 4.11, 13.17], [1.78, 5.14, 13.9], [1.78, 3.09, 14.63], [1.78, 5.14, 16.08], [1.78, 3.09, 16.81], [3.56, 4.11, 17.53], [1.78, 3.09, 18.99], [3.56, 4.11, 19.72], [1.78, 5.14, 20.44], [3.64, 3.99, 21.97], [1.81, 5.16, 22.59], [1.66, 3.23, 23.42], [2.12, 5.22, 25.06], [1.85, 3.21, 25.56], [3.75, 3.9, 26.65], [-1.05, 1.98, 46.37], [3.7, 1.98, 45.57], [1.33, 6.09, 44.75], [3.7, 1.98, 43.11], [1.32, 6.09, 42.28], [-1.05, 1.98, 41.46], [1.33, 6.09, 39.78], [-1.05, 1.98, 38.96], [3.7, 1.98, 38.14], [-1.05, 1.98, 36.47], [3.7, 1.98, 35.65], [1.33, 6.09, 34.83], [3.7, 1.98, 33.15], [1.3, 6.1, 32.31], [-1.07, 1.93, 31.55], [1.28, 5.81, 29.66], [-1.13, 1.91, 29.08], [3.76, 2.0, 29.82], [2.52, 4.03, 46.37], [0.14, 4.03, 45.57], [1.33, 1.98, 44.75], [0.14, 4.04, 43.11], [1.32, 1.98, 42.28], [2.52, 4.04, 41.46], [1.33, 1.98, 39.78], [2.52, 4.04, 38.96], [0.14, 4.04, 38.14], [2.51, 4.04, 36.47], [0.14, 4.04, 35.65], [1.33, 1.98, 34.83], [0.14, 4.04, 33.15], [1.34, 2.0, 32.37], [2.57, 4.1, 31.54], [1.09, 2.06, 29.97], [2.73, 3.97, 29.1], [1.36, 2.77, 27.53], [-1.05, 6.09, 46.37], [-3.42, 6.09, 45.57], [-2.23, 4.04, 44.75], [-3.42, 6.09, 43.11], [-2.24, 4.04, 42.28], [-1.05, 6.09, 41.46], [-2.24, 4.04, 39.78], [-1.05, 6.09, 38.96], [-3.42, 6.09, 38.14], [-1.05, 6.09, 36.47], [-3.42, 6.09, 35.65], [-2.23, 4.04, 34.83], [-3.42, 6.09, 33.15], [-2.22, 4.01, 32.32], [-1.09, 6.09, 31.58], [-1.92, 4.18, 29.68], [2.44, 0.19, 29.12], [-3.51, 6.16, 28.13]], "largest_force_eV_per_A": 0.067}, "notes_on_the_results": {"warnings": ["The joined cell has rearranged, moving an atom of F in SrF₂ by 1.9 Å, and another search could end elsewhere."]}, "run_times": ["structure search with the learned potential PET-MAD and D3 (138 atoms): 314 s on 16 vCPUs (AMD EPYC).", "r²SCAN+rVV10 potentials and edges of a bulk crystal in our DFT code, 2 runs (3 atoms): 7 to 8 s each on 16 vCPUs (Intel Xeon).", "HSE06 band edges of a bulk crystal in our DFT code, 2 runs (3 atoms): 8 to 9 s each on 16 vCPUs (Intel Xeon).", "r²SCAN+rVV10 relaxation of a slab in our DFT code, 3 runs (54 to 138 atoms): 26 to 1,560 s each on 16 vCPUs (AMD EPYC, Intel Xeon).", "r²SCAN+rVV10 single point of a slab in our DFT code, 3 runs (54 to 138 atoms): 24 to 206 s each on 16 vCPUs (AMD EPYC)."]}